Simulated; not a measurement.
{"property": "nucleation of a metal on a surface: a small cluster", "metal": "Co", "atoms": 2, "substrate": "Si(100)-(2×1), with one H on each dimer atom", "series": ["Co clusters on Si(100)-(2×1), with one H on each dimer atom, by the number of atoms", "Clusters of 2 atoms on Si(100)-(2×1), with one H on each dimer atom, by the metal", "Clusters of 2 Co atoms, by the substrate"], "slab": "The slab was cut from the bulk crystal, with 7 atomic layers and an H-capped back. The lowest 2 layers and their H are held. Its cell has 80 atoms. This is the flat monohydride, whereas a wafer that was last cleaned in HF is rougher and richer in H.", "method": "Plane-wave PAW DFT, with a dipole correction, a 2×2 k-mesh shifted off Γ and 0.03 eV of Gaussian smearing, from which the energies are extrapolated to none. r²SCAN+rVV10 (cutoff 510 eV) chose the structures. PBEsol (510 eV) and rev-vdW-DF2 (510 eV) relaxed those again wherever they give a value, with no wider search. All are on r²SCAN+rVV10's lattice. HSE06+D3(BJ) (510 eV) gives single points on r²SCAN+rVV10's structures. In the DFT code each final energy had a search for lower electronic states with collinear spins, which doesn't try every magnetic order. There is no spin–orbit, zero-point or thermal term, and no vibrations were calculated. The free atom is in each method's lowest state, which needn't be the real atom's.", "search": "The learned potentials PET-MAD-S v1.6.0 and PET-OMat-S v1.0.0 (with D3) and a third one relaxed 430 random, grown and altered starts, and any that split or came within 4.3 Å of its periodic image was dropped. r²SCAN+rVV10 at 450 eV on a 1×1 k-mesh shifted off Γ began to relax 8 of their low structures, and went on with 2, of which 1 had the full settings. A potential also chose some of the relaxations' steps, but every structure here ends on DFT's own forces (at most 0.06 eV/Å, or 0.08 in the other relaxed methods).", "definitions": "On the learned potentials most of this metal's clusters break bonds of this surface, so flat and heaped ones aren't compared. The energies are of the lowest structure that was met by relaxing clusters onto the surface, and include any reaction, so the binding against free atoms is only a lower bound. A positive binding is a gain.", "known_errors": "This method missed our own marks against measurements. In r²SCAN+rVV10, dimers' binding on metals had a median error of 47% (0.09 eV; always guessing the measured median gives 34%), too strong in 6 of 14, with the right sign in 10 of 11 changes over 0.1 eV. Lone atoms' binding, nearly all on metals, had a median error of 26% (0.53 eV; always guessing the measured median gives 15%), too strong in 21 of 26, with the right sign in 48 of 62 changes over 0.1 eV. Whether the flat cluster of six is the lower gave the observed wetting in 50 of 59 pairs, and wrongly said 'wets' in 9 and 'does not wet' in 0, while guessing that metals alone are wetted gets 50. No nitride, silica or passivated face was among these. A search of twice the effort from another seed, on 5 random pairs of this sort, ended over 0.1 eV lower for 3 of 10 structures and as much higher for 1 (by at most 0.6 eV, or 4% of that one's binding against free atoms).", "doubts": ["Some of these results are doubtful; see the notes after them."], "energies_eV": {"binding per atom, against lone adatoms": {"r²SCAN+rVV10": 0.04, "PBEsol": -0.11, "rev-vdW-DF2": -0.02, "HSE06+D3(BJ)": 0.24}, "energy per atom over the bulk metal": {"r²SCAN+rVV10": 1.37, "PBEsol": 1.0, "rev-vdW-DF2": 1.28}, "binding per atom, against free atoms": {"r²SCAN+rVV10": 3.53, "PBEsol": 4.82, "rev-vdW-DF2": 3.89, "HSE06+D3(BJ)": 2.32}}, "agreement_on_the_sign": {"binding per atom, against lone adatoms": "the methods disagree"}, "structures_in_r²SCAN+rVV10": {"surface_cell_ang": [[10.87, 0.0], [0.0, 10.87]], "lowest": {"shape": "a line", "raised_atoms": 0, "distances_between_neighbours_ang": [2.3], "each_atom's_nearest_in_the_slab_ang": ["Si 2.28, Si 2.28, Si 2.36, Si 2.36, Si 2.42, Si 2.42", "Si 2.28, Si 2.28, Si 2.36, Si 2.36, Si 2.41, Si 2.42"], "heights_over_the_clean_slab's_highest_atom_but_H_ang": [-1.78, -1.79], "largest_move_of_a_slab_atom_but_H_ang": 0.11, "bader_charge_e": -0.32, "atoms'_Hirshfeld_moments_muB": [1.0, 1.0], "moment_of_the_cell_muB": 2.0, "highest_filled_and_lowest_empty_level_on_the_mesh_from_the_vacuum_eV": [-4.34, -4.02], "binding_within_the_cluster_lifted_off_and_frozen_eV": 1.96, "binding_of_that_frozen_cluster_to_the_slab_eV": 5.09, "distance_to_its_periodic_image_ang": 9.4, "atoms_from_its_middle_ang": ["Co -0.81 0.81 0.01", "Co 0.81 -0.81 -0.01"], "nearest_slab_atoms_ang": ["Si 0.08 -2.88 0.63", "Si 2.88 -0.08 0.63", "Si -2.88 0.09 0.63", "Si -0.09 2.88 0.63", "Si 1.38 1.39 -0.62", "Si -1.39 -1.38 -0.62", "Si 0.00 0.00 -2.13", "Si 1.90 -1.90 1.86", "Si -1.91 1.91 1.86", "H -1.53 1.53 3.25"]}}, "states_in_HSE06+D3(BJ)": {"lowest": {"moment_of_the_cell_muB": 2.0, "highest_filled_and_lowest_empty_level_on_the_mesh_from_the_vacuum_eV": [-4.54, -3.5]}, "clean slab": {"band_edges_from_the_vacuum_on_a_2x2_mesh_through_Gamma_eV": [-5.43, -3.59]}}, "lone_adatom": {"binding_against_the_free_atom_eV": {"r²SCAN+rVV10": 3.49, "PBEsol": 4.93, "rev-vdW-DF2": 3.91, "HSE06+D3(BJ)": 2.08}, "in_r²SCAN+rVV10": {"each_atom's_nearest_in_the_slab_ang": ["Si 2.13, Si 2.13, Si 2.24, Si 2.34, Si 2.34, Si 2.34"], "heights_over_the_clean_slab's_highest_atom_but_H_ang": [-0.49], "largest_move_of_a_slab_atom_but_H_ang": 0.18, "bader_charge_e": -0.76, "atoms'_Hirshfeld_moments_muB": [0.5], "moment_of_the_cell_muB": 1.0, "highest_filled_and_lowest_empty_level_on_the_mesh_from_the_vacuum_eV": [-4.89, -4.34]}}, "free_atom's_unpaired_electrons": {"r²SCAN+rVV10": 3.0, "PBEsol": 3.0, "rev-vdW-DF2": 3.0, "HSE06+D3(BJ)": 3.0}, "bulk_metal_cohesive_energy_eV": {"r²SCAN+rVV10": 4.89, "PBEsol": 5.82, "rev-vdW-DF2": 5.17}, "fcc_Co_over_the_hcp_that_is_the_reference_eV": {"r²SCAN+rVV10": -0.04, "PBEsol": 0.02, "rev-vdW-DF2": 0.02}, "clean_slab_in_r²SCAN+rVV10": {"band_edges_from_the_vacuum_on_a_2x2_mesh_through_Gamma_eV": [-5.19, -3.77]}, "notes_on_the_results": {"doubts": ["An atom of the lowest cluster lies 1.8 Å below the slab's highest atom but H, and so in the surface or a hollow of it.", "The cluster that the energies use lies wholly beneath the slab's top layer, so they say nothing of how the metal binds to this surface or wets it.", "On the learned potentials, bonds of the slab parted under 100% of the clusters of four that were let down on it. Such structures are many, so a lower one may well have been missed, for the lone adatom too."]}, "run_times": ["relaxations with a learned potential, and not DFT, 3 runs (81 to 82 atoms): 4 to 12 s each on one shared H100.", "search for a cluster's structures on the learned potential PET-MAD-S v1.6.0, 2 runs (81 to 82 atoms): 395 to 1,469 s each on 8 vCPUs (AMD EPYC).", "search for a cluster's structures on the learned potential PET-OMat-S v1.0.0, 2 runs (81 to 82 atoms): 335 to 988 s each on 8 vCPUs (AMD EPYC).", "r²SCAN+rVV10 points of a first look at a cluster, in the DFT code, 12 runs (81 to 82 atoms): 57 to 189 s each on 8 vCPUs (AMD EPYC, Intel Xeon).", "r²SCAN+rVV10 points of a first look at a cluster (first steps chosen on PET-MAD-S v1.6.0, corrected to them), in the DFT code, 2 runs (81 to 82 atoms): 101 to 117 s each on 8 vCPUs (AMD EPYC).", "r²SCAN+rVV10 points of a first look at a cluster (first steps chosen on PET-OMat-S v1.0.0, corrected to them), in the DFT code, 2 runs (81 to 82 atoms): 74 to 157 s each on 8 vCPUs (AMD EPYC).", "r²SCAN+rVV10 points that relax a cluster (first steps chosen on PET-OMat-S v1.0.0, corrected to them), in the DFT code (82 atoms): 143 s on 8 vCPUs (AMD EPYC).", "r²SCAN+rVV10 points that relax a cluster (first steps chosen on PET-MAD-S v1.6.0, corrected to them), in the DFT code, 2 runs (81 to 82 atoms): 59 to 116 s each on 8 vCPUs (AMD EPYC).", "r²SCAN+rVV10 points that relax a cluster, with the search for lower states (first steps chosen on PET-MAD-S v1.6.0, corrected to them), in the DFT code, 2 runs (81 to 82 atoms): 299 to 372 s each on 16 vCPUs (AMD EPYC).", "PBEsol points that relax a cluster, with the search for lower states (first steps chosen on PET-MAD-S v1.6.0, corrected to them), in the DFT code, 2 runs (81 to 82 atoms): 105 to 145 s each on 16 vCPUs (AMD EPYC).", "rev-vdW-DF2 points that relax a cluster, with the search for lower states (first steps chosen on PET-MAD-S v1.6.0, corrected to them), in the DFT code, 2 runs (81 to 82 atoms): 151 to 195 s each on 16 vCPUs (AMD EPYC).", "HSE06+D3(BJ) single point of a cluster on its slab, with the search for lower states, in the DFT code, 2 runs (81 to 82 atoms): 47 to 68 s each on one H200.", "r²SCAN+rVV10 single points of a cluster lifted off its slab, with the search for lower states, in the DFT code (2 atoms): 423 s on 8 vCPUs (AMD EPYC).", "r²SCAN+rVV10 relaxation of a clean slab (80 atoms): 55 s on 16 vCPUs (AMD EPYC).", "test of whether clusters break a slab's bonds, on the learned potential PET-MAD-S v1.6.0 (84 atoms): 224 s on 4 vCPUs (AMD EPYC).", "test of whether clusters break a slab's bonds, on the learned potential PET-OMat-S v1.0.0 (84 atoms): 132 s on 4 vCPUs (AMD EPYC).", "drawing of a cluster's random starts, 5 runs (81 to 83 atoms): 2 to 3 s each on 4 vCPUs (AMD EPYC).", "r²SCAN+rVV10 points that relax a cluster, with the search for lower states, in the DFT code (81 atoms): 194 s on 16 vCPUs (AMD EPYC).", "PBEsol relaxation of a clean slab, 2 runs (80 atoms): 13 to 35 s each on 16 vCPUs (AMD EPYC).", "rev-vdW-DF2 relaxation of a clean slab, 2 runs (80 atoms): 22 to 52 s each on 16 vCPUs (AMD EPYC).", "r²SCAN+rVV10 single point of a clean slab, with the search for lower states, in the DFT code (80 atoms): 62 s on 16 vCPUs (AMD EPYC).", "r²SCAN+rVV10 states of a free atom in the DFT code (1 atoms): 152 s on 8 vCPUs (AMD EPYC).", "r²SCAN+rVV10 relaxation of a bulk metal in the DFT code, 2 runs (1 to 2 atoms): 13 to 14 s each on 8 vCPUs (AMD EPYC).", "r²SCAN+rVV10 single point of a clean slab, for its band edges, in the DFT code (80 atoms): 10 s on one H200.", "PBEsol single point of a clean slab, with the search for lower states, in the DFT code (80 atoms): 42 s on 16 vCPUs (AMD EPYC).", "PBEsol states of a free atom in the DFT code (1 atoms): 52 s on 8 vCPUs (AMD EPYC).", "PBEsol relaxation of a bulk metal in the DFT code, 2 runs (1 to 2 atoms): 7 to 13 s each on 8 vCPUs (AMD EPYC).", "rev-vdW-DF2 single point of a clean slab, with the search for lower states, in the DFT code (80 atoms): 49 s on 16 vCPUs (AMD EPYC).", "rev-vdW-DF2 states of a free atom in the DFT code (1 atoms): 67 s on 8 vCPUs (AMD EPYC).", "rev-vdW-DF2 relaxation of a bulk metal in the DFT code, 2 runs (1 to 2 atoms): 10 to 15 s each on 8 vCPUs (AMD EPYC).", "HSE06+D3(BJ) single point of a clean slab, with the search for lower states, in the DFT code (80 atoms): 26 s on one H200.", "HSE06+D3(BJ) states of a free atom in the DFT code (1 atoms): 136 s on 8 vCPUs (AMD EPYC).", "HSE06+D3(BJ) single point of a clean slab, for its band edges, in the DFT code (80 atoms): 11 s on one H100."]}